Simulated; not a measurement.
{"property": "how strain changes a point defect's energies", "host": "diamond", "formula": "C", "defect": "B on a site of C paired with Mg on a site of C", "symbol": "B_C–Mg_C", "method": "Plane-wave PAW DFT, in a supercell of 256 sites with one k-point away from Γ, Gaussian smearing of 0.01 eV and no symmetry, at 0 K and without vibrations, dispersion or spin–orbit coupling. Each charge starts from its own lowest site, structure and spin, which a search of many sites, rebonded shapes and random moves had found in r²SCAN and HSE06, without strain and with an older build. HSE06 relaxed the atoms to 0.005 eV/Å without strain, and to 0.01 at each strain of the series. DD-r²SCAN and r²SCAN each moved the atoms again, without strain. Each method has its own lattice and elastic constants, and its cutoff's middle is 390 eV in HSE06, 450 eV in DD-r²SCAN and 450 eV in r²SCAN. DD-r²SCAN is a dielectric-dependent global hybrid on r²SCAN, whose 17.3% of exact exchange is the inverse of r²SCAN's optical permittivity. G₀W₀ gives only the slope of the host's gap, on r²SCAN's orbitals and lattice and among 6×6×6 k-points. Each relaxed cell was searched for lower electronic states, with an open shell's net spin held. A strained one starts from the unstrained structure and magnetic order, so another form may come lower under strain. Dipoles come from the stress less the perfect supercell's, averaged over the defect's own symmetry. Charged formation energies have Kumagai and Oba's correction, with r²SCAN's static permittivity and its slope in the strain. Their dipoles take the band edge's own slope, in place of the program's estimated offset.", "known_error": "Against measurements, and as a share of their mean size, HSE06 missed the volumes of 12 dopants in Si, Ge, GaAs and diamond by 20% on average, the pressure shifts of 16 levels in Si, Ge, GaAs and InP by 19%, and the traceless dipoles of 6 defects in Si and diamond by 26%, with every clear sign right. Most of those levels' shifts are largely the band's own. No other host was checked, and so no oxide or nitride.", "definitions": "Strain and stress are positive in tension. The conventional cell's a lies along x and its b in the plane of x and y, and tensors are listed as xx, yy, zz, yz, xz and xy. The elastic dipole is minus the formation energy's slope in the strain, with the atoms' chemical potentials fixed. The relaxation volume is that energy's slope in the pressure, where 1 Å³ is 6.24 meV/GPa. It's the crystal's change of volume at a fixed number of sites. An atom's listed neighbours are only its nearest, and may leave out bonds that are over about a tenth longer. A charged defect's values depend on where its electrons go, and have the Fermi level tied to the valence band's top unless they name the conduction band. Where a strain splits either edge, dipoles and slopes take its mean, while the series takes the highest valence state and the lowest conduction one. Under biaxial strain the crystal is a film on the named plane with a free face, and under uniaxial stress a bar along the named direction with free sides, both by linear elasticity. Slopes are for the printed orientation under each equivalent plane or direction. The series takes at each sign the one that lowers the energy most, as if the defect could turn. Each charge is oriented and turned by itself, so the difference of two charges' printed slopes needn't be a level's.", "notes": ["By the search it can also take the charge -2, at which it wasn't strained."], "host_crystal": {"space_group": "Fd-3m", "a_b_c_Å": {"HSE06": [3.545, 3.545, 3.545], "DD-r²SCAN": [3.546, 3.546, 3.546], "r²SCAN": [3.56, 3.56, 3.56]}, "volume_per_atom_Å3": {"HSE06": 5.57, "DD-r²SCAN": 5.57, "r²SCAN": 5.64}, "bulk_modulus_GPa": {"HSE06": 471, "DD-r²SCAN": 471, "r²SCAN": 451}, "elastic_constants_in_HSE06_GPa": {"C11": 1138, "C12": 137, "C44": 609}, "band_gap_eV": {"HSE06": 5.33, "DD-r²SCAN": 5.62, "r²SCAN": 4.36}, "gap_under_pressure_meV_per_GPa": {"HSE06": 5.3, "DD-r²SCAN": 5.4, "r²SCAN": 5.1, "G₀W₀": 6.2}, "dipole_to_add_per_unit_charge_for_the_conduction_band_in_HSE06_eV": [2.5, 2.5, 2.5, 0.0, 0.0, 0.0]}, "states": [{"charge": 1, "net_spin_μB": 2, "structure_in_HSE06": {"point_group_within_0.04_Å": "3m", "in_words": "One Mg has 1 B at 1.85 Å, 3 C at 1.92 Å and 3 C at 2.31 Å, and lies 0.33 Å from a site of C, which in the perfect crystal has 4 neighbours at a mean 1.53 Å. One B has 3 C at 1.52 Å and 1 Mg at 1.85 Å, and lies 0.65 Å from a site of C, which in the perfect crystal has 4 neighbours at a mean 1.53 Å. The largest moments, in μB, are 0.34 on C, 0.34 on C, 0.34 on C and 0.13 on Mg.", "nearest_atoms_Å": ["Mg -0.54 -0.54 0.54", "B 0.54 0.54 -0.54", "C 1.09 -0.77 -1.09", "C -0.77 1.09 -1.09", "C 1.09 1.09 0.77", "C -1.76 0.30 1.76", "C -1.76 -1.76 -0.30", "C 0.30 -1.76 1.76"]}, "Bader_charges_and_volumes_in_HSE06": "Mg +1.60 e and 4.1 Å³; B +1.93 e and 2.0 Å³", "elastic_dipole_eV": {"HSE06": [31.1, 31.1, 31.1, 0.0, 0.0, 0.0], "DD-r²SCAN": [31.3, 31.3, 31.3, -0.2, -0.2, 0.2], "r²SCAN": [30.7, 30.7, 30.7, 0.1, 0.1, -0.1]}, "relaxation_volume_Å3": {"HSE06": 10.6, "DD-r²SCAN": 10.6, "r²SCAN": 10.9}, "relaxation_volume_with_the_Fermi_level_at_the_conduction_band_Å3": {"HSE06": 11.4, "DD-r²SCAN": 11.5, "r²SCAN": 11.7}, "slopes_of_the_formation_energy": {"meV_per_%_of_biaxial_strain": {"(0 0 1), (0 1 0), (1 0 0)": {"HSE06": -547, "DD-r²SCAN": -556, "r²SCAN": -548}}, "meV_per_%_of_strain_under_uniaxial_stress": {"[1 1 0], [1 -1 0], [1 0 -1], [0 1 1], [1 0 1], [0 1 -1]": {"HSE06": -271, "DD-r²SCAN": -275, "r²SCAN": -270}}}}, {"charge": 0, "net_spin_μB": 1, "structure_in_HSE06": {"point_group_within_0.04_Å": "m", "in_words": "One Mg has 1 B at 1.87 Å, 3 C at 1.87 to 1.92 Å and 3 C at 2.35 Å, and lies 0.27 Å from a site of C, which in the perfect crystal has 4 neighbours at a mean 1.53 Å. One B has 3 C at 1.52 Å and 1 Mg at 1.87 Å, and lies 0.61 Å from a site of C, which in the perfect crystal has 4 neighbours at a mean 1.53 Å. The largest moments, in μB, are 0.38 on C.", "nearest_atoms_Å": ["Mg 0.54 -0.54 -0.54", "B -0.54 0.54 0.54", "C -1.11 1.12 -0.74", "C -1.11 -0.74 1.12", "C 0.74 1.11 1.11", "C 1.69 0.33 -1.73", "C 1.69 -1.73 0.33", "C -0.34 -1.74 -1.74"]}, "Bader_charges_and_volumes_in_HSE06": "Mg +1.60 e and 4.0 Å³; B +1.93 e and 2.0 Å³", "elastic_dipole_eV": {"HSE06": [27.8, 33.6, 33.6, -4.8, 0.9, 0.9], "DD-r²SCAN": [27.9, 33.8, 33.8, -4.6, 0.9, 0.9], "r²SCAN": [27.4, 33.0, 33.0, -4.6, 0.9, 0.9]}, "relaxation_volume_Å3": {"HSE06": 10.8, "DD-r²SCAN": 10.8, "r²SCAN": 11.1}, "slopes_of_the_formation_energy": {"meV_per_%_of_biaxial_strain": {"(0 0 1), (0 1 0)": {"HSE06": -533, "DD-r²SCAN": -542, "r²SCAN": -533}, "(1 0 0)": {"HSE06": -604, "DD-r²SCAN": -614, "r²SCAN": -600}}, "meV_per_%_of_strain_under_uniaxial_stress": {"[1 1 0], [1 0 1]": {"HSE06": -273, "DD-r²SCAN": -277, "r²SCAN": -272}, "[1 -1 0], [1 0 -1]": {"HSE06": -255, "DD-r²SCAN": -259, "r²SCAN": -254}, "[0 1 1]": {"HSE06": -251, "DD-r²SCAN": -258, "r²SCAN": -250}, "[0 1 -1]": {"HSE06": -348, "DD-r²SCAN": -350, "r²SCAN": -343}}}}, {"charge": -1, "net_spin_μB": 0, "structure_in_HSE06": {"point_group_within_0.04_Å": "3m", "in_words": "One Mg has 3 C at 1.85 Å and 1 B at 1.89 Å, and lies 0.20 Å from a site of C, which in the perfect crystal has 4 neighbours at a mean 1.53 Å. One B has 3 C at 1.52 Å and 1 Mg at 1.89 Å, and lies 0.56 Å from a site of C, which in the perfect crystal has 4 neighbours at a mean 1.53 Å.", "nearest_atoms_Å": ["Mg 0.55 -0.55 -0.55", "B -0.55 0.55 0.55", "C -1.14 1.14 -0.71", "C -1.14 -0.71 1.14", "C 0.71 1.14 1.14", "C -0.38 -1.68 -1.68", "C 1.68 0.38 -1.68", "C 1.68 -1.68 0.38"]}, "Bader_charges_and_volumes_in_HSE06": "Mg +1.60 e and 3.9 Å³; B +1.93 e and 2.0 Å³", "elastic_dipole_eV": {"HSE06": [32.9, 32.9, 32.9, -4.7, 4.7, 4.7], "DD-r²SCAN": [33.0, 33.0, 33.0, -4.6, 4.6, 4.6], "r²SCAN": [32.2, 32.2, 32.2, -4.5, 4.5, 4.5]}, "relaxation_volume_Å3": {"HSE06": 11.2, "DD-r²SCAN": 11.2, "r²SCAN": 11.4}, "relaxation_volume_with_the_Fermi_level_at_the_conduction_band_Å3": {"HSE06": 10.3, "DD-r²SCAN": 10.3, "r²SCAN": 10.6}, "slopes_of_the_formation_energy": {"meV_per_%_of_biaxial_strain": {"(0 0 1), (0 1 0), (1 0 0)": {"HSE06": -578, "DD-r²SCAN": -586, "r²SCAN": -575}}, "meV_per_%_of_strain_under_uniaxial_stress": {"[1 1 0], [1 0 1], [0 1 -1]": {"HSE06": -333, "DD-r²SCAN": -336, "r²SCAN": -329}, "[1 -1 0], [1 0 -1], [0 1 1]": {"HSE06": -239, "DD-r²SCAN": -244, "r²SCAN": -238}}}}], "levels": [{"transition": "(+1/0)", "above_the_valence_band_eV": {"HSE06": 1.32, "DD-r²SCAN": 1.45, "r²SCAN": 0.88}, "growth_of_its_distance_from_the_valence_band_meV_per_GPa": {"HSE06": 1, "DD-r²SCAN": 1, "r²SCAN": 1}, "growth_of_its_distance_from_the_conduction_band_meV_per_GPa": {"HSE06": 4, "DD-r²SCAN": 4, "r²SCAN": 4}}, {"transition": "(0/-1)", "above_the_valence_band_eV": {"HSE06": 2.13, "DD-r²SCAN": 2.27, "r²SCAN": 1.71}, "growth_of_its_distance_from_the_valence_band_meV_per_GPa": {"HSE06": 3, "DD-r²SCAN": 2, "r²SCAN": 2}, "growth_of_its_distance_from_the_conduction_band_meV_per_GPa": {"HSE06": 3, "DD-r²SCAN": 3, "r²SCAN": 3}}], "agreement_of_the_methods": "Each of the defect's volumes and slopes has 3 methods. Of the 17 that aren't close to zero, they agree on every sign, and their range is a median 2% of the largest size.", "series_in_HSE06": {"hydrostatic_pressure": {"volume_change_%": [-1.5, 0.0, 1.5], "pressure_GPa": [7.27, 0.0, -6.85], "band_gap_eV": [5.365, 5.327, 5.29], "charge_+1": {"change_in_formation_energy_meV": [468, 0, -463], "the_same_at_the_conduction_band_meV": [506, 0, -500], "mean_distance_from_Mg_to_its_1_nearest_B_Å": [1.844, 1.855, 1.867], "mean_distance_from_B_to_its_3_nearest_C_Å": [1.513, 1.52, 1.526]}, "charge_0": {"change_in_formation_energy_meV": [477, 0, -472], "mean_distance_from_Mg_to_its_3_nearest_C_Å": [1.878, 1.885, 1.892], "mean_distance_from_B_to_its_3_nearest_C_Å": [1.511, 1.518, 1.524]}, "charge_-1": {"change_in_formation_energy_meV": [496, 0, -491], "mean_distance_from_Mg_to_its_3_nearest_C_Å": [1.848, 1.854, 1.861], "mean_distance_from_B_to_its_3_nearest_C_Å": [1.509, 1.516, 1.523]}, "(+1/0)_above_the_valence_band_eV": [1.332, 1.323, 1.314], "(0/-1)_above_the_valence_band_eV": [2.152, 2.133, 2.114]}, "biaxial_strain_on_(0 0 1)_unless_another_is_named": {"strain_%": [-2.0, -1.0, 0.0, 1.0, 2.0], "stress_GPa": [-26.75, -12.89, 0.0, 11.97, 23.08], "volume_change_per_unit_strain": 1.76, "band_gap_eV": [5.068, 5.2, 5.327, 4.951, 4.59], "rise_of_the_valence_top_beyond_its_mean_slope_meV": [146, 69, 0, 130, 254], "what_spin–orbit_coupling_would_add_to_that_rise_meV": [0, 0, 0, -5, -5], "charge_+1": {"change_in_formation_energy_meV": [1185, 603, 0, -429, -885], "the_same_at_the_conduction_band_meV": [926, 476, 0, -805, -1622], "mean_distance_from_Mg_to_its_1_nearest_B_Å": [1.831, 1.842, 1.855, 1.869, 1.884], "mean_distance_from_B_to_its_3_nearest_C_Å": [1.505, 1.512, 1.52, 1.527, 1.535]}, "charge_0": {"plane": ["(0 0 1)", "(0 0 1)", null, "(1 0 0)", "(1 0 0)"], "change_in_formation_energy_meV": [958, 500, 0, -612, -1238], "mean_distance_from_Mg_to_its_3_nearest_C_Å": [1.868, 1.876, 1.885, 1.893, 1.902], "mean_distance_from_B_to_its_3_nearest_C_Å": [1.503, 1.51, 1.518, 1.525, 1.533]}, "charge_-1": {"change_in_formation_energy_meV": [969, 499, 0, -718, -1450], "mean_distance_from_Mg_to_its_3_nearest_C_Å": [1.838, 1.846, 1.854, 1.862, 1.869], "mean_distance_from_B_to_its_3_nearest_C_Å": [1.501, 1.508, 1.516, 1.524, 1.532]}, "(+1/0)_above_the_valence_band_eV": [1.097, 1.221, 1.323, 1.14, 0.97], "(0/-1)_above_the_valence_band_eV": [2.143, 2.131, 2.133, 2.027, 1.921]}, "uniaxial_stress_along_[1 1 0]_unless_another_is_named": {"strain_%": [-1.0, 0.0, 1.0], "stress_GPa": [-12.67, 0.0, 11.93], "volume_change_per_unit_strain": 0.87, "band_gap_eV": [5.246, 5.327, 5.129], "rise_of_the_valence_top_beyond_its_mean_slope_meV": [52, 0, 63], "what_spin–orbit_coupling_would_add_to_that_rise_meV": [-4, 0, -4], "charge_+1": {"direction": ["[1 -1 0]", null, "[1 1 0]"], "change_in_formation_energy_meV": [314, 0, -218], "the_same_at_the_conduction_band_meV": [233, 0, -416], "mean_distance_from_Mg_to_its_1_nearest_B_Å": [1.849, 1.855, 1.863], "mean_distance_from_B_to_its_3_nearest_C_Å": [1.514, 1.52, 1.521]}, "charge_0": {"direction": ["[0 1 1]", null, "[0 1 -1]"], "change_in_formation_energy_meV": [240, 0, -350], "mean_distance_from_Mg_to_its_3_nearest_C_Å": [1.879, 1.885, 1.888], "mean_distance_from_B_to_its_3_nearest_C_Å": [1.516, 1.518, 1.524]}, "charge_-1": {"direction": ["[1 -1 0]", null, "[1 1 0]"], "change_in_formation_energy_meV": [174, 0, -400], "mean_distance_from_Mg_to_its_3_nearest_C_Å": [1.849, 1.854, 1.857], "mean_distance_from_B_to_its_3_nearest_C_Å": [1.514, 1.516, 1.522]}, "(+1/0)_above_the_valence_band_eV": [1.249, 1.323, 1.192], "(0/-1)_above_the_valence_band_eV": [2.067, 2.133, 2.082]}}, "run_times": ["HSE06 relaxation and search for lower states of the perfect supercell, in the DFT code (256 atoms): 571 s on 8 vCPUs (AMD EPYC).", "HSE06 relaxation and search for lower states, in the DFT code, 3 runs (256 atoms): 27 to 50 s each on one H100.", "HSE06 relaxations and searches for lower states under strain of the perfect supercell, in the DFT code, 5 runs (256 atoms): 35 to 60 s each on one H200.", "HSE06 relaxations and searches for lower states under strain of the perfect supercell, in the DFT code, 2 runs (256 atoms): 37 to 60 s each on one H100.", "HSE06 relaxations and searches for lower states under strain, in the DFT code, 3 runs (256 atoms): 147 to 173 s each on one H100.", "DD-r²SCAN relaxation and search for lower states of the perfect supercell, in the DFT code (256 atoms): 37 s on one H200.", "DD-r²SCAN relaxation and search for lower states, in the DFT code, 3 runs (256 atoms): 31 to 34 s each on one H100.", "r²SCAN relaxation and search for lower states of the perfect supercell, in the DFT code (256 atoms): 114 s on 8 vCPUs (AMD EPYC).", "r²SCAN relaxation and search for lower states, in the DFT code, 3 runs (256 atoms): 123 to 275 s each on 8 vCPUs (AMD EPYC)."]}